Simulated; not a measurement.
{"formula": "TiTa3S6", "space_group": "P6_322", "property": "magnetic ground state among collinear orders", "method": {"name": "r²SCAN", "program": "dft", "known_error": "On metals with no moment on V to Ni or in an f shell in our tests, it told rightly whether a magnet has a net moment or is an antiferromagnet in 4 of 7, gave moments to 7 of 18 that have no magnetic order, and made weak magnets' moments several times too large. Its competing phases and elements may have used any of our builds. Put on one zero, their energies agreed within 0.13 meV per atom in nine of ten, but about one magnetic run in fifty ended in another state."}, "notes": ["The moments are spins alone, and a site's is that within a sphere whose radius is about 0.4 of its atom's shortest bond.", "The values with spin–orbit coupling rest on a further run, with no atom moved and the spins started along c. All the others leave it out.", "The polarisation is averaged over about 0.1 eV.", "Without a U, r²SCAN can turn an insulating sulfide or selenide with moments into a metal, as r²SCAN did GaV₄S₈ in our tests, though most such metals had no gap in HSE06 either.", "r²SCAN can give a metal moments that are too large, or that the real one lacks, and can choose the wrong order."], "caution": "Some of these results are doubtful; see the notes after them.", "values": {"magnetic_order": "ferromagnetic", "kind_of_order_is_decided_in_this_method": false, "net_moment_μB_per_formula_unit": 1.02, "magnetisation_T": 0.066, "site_moments_μB": {"Ti": 0.81}, "spin_polarisation_at_fermi_level_percent": 81, "with_spin_orbit": {"sizes_of_spin_moments_μB": {"Ti": 0.81}, "net_spin_moment_μB_per_formula_unit": 1.02}, "without_it_on_the_same_k_points": {"sizes_of_spin_moments_μB": {"Ti": 0.81}, "net_spin_moment_μB_per_formula_unit": 1.01}, "list_of_orders_from_another_structure_or_filling": [{"order": "parallel spins", "energy_meV_per_magnetic_atom": 0}, {"order": "spins opposed in none of the Ti–Ti pairs at 5.76 Å and half at 7.11 Å", "energy_meV_per_magnetic_atom": 2.1}, {"order": "spins opposed in 2/3 of the Ti–Ti pairs at 5.76 Å and 1/3 at 7.11 Å", "energy_meV_per_magnetic_atom": 3.5}, {"order": "spins opposed in 2/3 of the Ti–Ti pairs at 5.76 Å and 2/3 at 7.11 Å", "energy_meV_per_magnetic_atom": 3.9}]}, "structure": {"cell": {"a": 5.756, "c": 12.579}, "sites": [["Ti", "2c", "1/3", "2/3", 0.25], ["Ta", "2a", 0, 0, 0], ["Ta", "4f", "1/3", "2/3", 0.5018], ["S", "12i", 0.0014, 0.3331, 0.125]], "relaxed_in": "r²SCAN", "starting_structure": "a guess, made by putting other elements into another crystal's structure, and relaxing or resizing it with learned potentials"}, "ground_state": {"method": "r²SCAN", "program": "dft", "energy_above_hull_meV_per_atom": 0}, "notes_on_the_results": {"notes": ["By their coarse meshes of k-points, the list's energies can be several meV off.", "The runs in the list of orders had another structure, spin state or filling of the orbitals than the ground state, so their energies don't measure the coupling of its spins.", "The magnetic order is undecided, since the lowest states are too close to rank with confidence. One of them has opposed spins and no net moment, and the values are for another.", "This is the lowest state found from 14 collinear starts. The list's distances and energies, per Ti, are from rougher runs with fewer k-points, on one structure close to the final one. With the two compared states relaxed and with the full k-points, the best other state lies 1.9 meV per Ti higher. The list leaves out further states, from +4.7 up.", "Parallel spins gain 65 meV per Ti on leaving the crystal's symmetry, under which the electrons share a degenerate level's orbitals equally. That comes from filling some of those orbitals rather than others, together with the distortion, and mostly from the filling if the atoms hardly move."]}}